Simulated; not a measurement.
{"series": "O replaced by 2 Br (2/3 for each (1×1) cell), on bare (110) faces of the class: oxide", "what_changes": "the material, and with it the slab's cell and thickness", "about": "These values are gathered from the members' own records, and the series may have further members that aren't given here. A pair of members is compared in the methods that have both. The methods disagree on it if two put it in opposite orders, each by more than any stated margin, and it's otherwise too close to tell if one is within that margin. Signs are counted likewise. A percentage is null where the mean size is within the margin. Agreement between methods doesn't show that they're right.", "quantities": [{"quantity": "the mean energy of O(surface) + 2 HBr(g) → 2 Br(surface) + H₂O(g), in eV", "methods_and_checks": ["r²SCAN+rVV10, on the lowest structures that a search on learned potentials and DFT's relaxations found. A mean or a change counts from the starting surface. RPBE, rev-vdW-DF2 and HSE06 are single points on the r²SCAN+rVV10 structures and lattice, and of those only rev-vdW-DF2 has dispersion. The cell keeps the untreated lattice, so a modified layer can be strained. Energies have no zero-point, thermal or spin–orbit terms, and none is a barrier. These values haven't been checked against measurements."], "members": [{"member": "bare rutile GeO₂(110), at 3.7 per nm²", "note": "Back bonds broken in the cell, besides those of the atoms that were exchanged: 5. Added atoms that lie beneath a neighbour: 0. Atoms other than H, N, O, S and halogens that lie over 1.2 Å from the starting places that they best match: 1 Ge (up to 6.5 Å; 1 lifted by over 1.5 Å, and at most 3.0). New bonds among the surface's own atoms: 1 Ge–O. A structure with no broken back bond, and no added atom beneath a neighbour, is within 0.01 eV for each added atom, which is too near to rank. Its own record lists a doubt.", "r²SCAN+rVV10": -0.66, "RPBE": -0.15, "rev-vdW-DF2": -0.64, "HSE06": -0.4}, {"member": "bare rutile SnO₂(110), at 3.1 per nm²", "note": "The added atoms lie on the surface, and break none of its back bonds.", "r²SCAN+rVV10": -2.22, "RPBE": -1.12, "rev-vdW-DF2": -1.92, "HSE06": -1.82}, {"member": "bare rutile TiO₂(110), at 3.5 per nm²", "note": "The added atoms lie on the surface, and break none of its back bonds.", "r²SCAN+rVV10": -0.88, "RPBE": 0.14, "rev-vdW-DF2": -0.72, "HSE06": -0.39}], "agreement": {"margin": 0.03, "all methods": {"on_each_member's_sign": {"agree": 2, "disagree": 1}, "on_each_pair's_order": {"agree": 2, "disagree": 1}}, "RPBE against r²SCAN+rVV10": {"on_each_member's_sign": {"agree": 2, "disagree": 1}, "on_each_pair's_order": {"agree": 2, "disagree": 1}, "mean_difference": 0.877, "mean_absolute_difference_as_percent_of_the_mean_size": 69.9, "mean_absolute_difference_in_changes_between_members_as_percent_of_their_mean_size": 37.8}, "rev-vdW-DF2 against r²SCAN+rVV10": {"on_each_member's_sign": {"agree": 3, "disagree": 0}, "on_each_pair's_order": {"agree": 3, "disagree": 0}, "mean_difference": 0.16, "mean_absolute_difference_as_percent_of_the_mean_size": 12.8, "mean_absolute_difference_in_changes_between_members_as_percent_of_their_mean_size": 17.9}, "HSE06 against r²SCAN+rVV10": {"on_each_member's_sign": {"agree": 3, "disagree": 0}, "on_each_pair's_order": {"agree": 2, "disagree": 0, "too_close_to_tell": 1}, "mean_difference": 0.383, "mean_absolute_difference_as_percent_of_the_mean_size": 30.6, "mean_absolute_difference_in_changes_between_members_as_percent_of_their_mean_size": 14.7}}}, {"quantity": "the rise of the vacuum level over the slab's inside, in eV", "methods_and_checks": [{"for": ["bare rutile GeO₂(110), at 3.7 per nm²"], "about": "r²SCAN+rVV10, on the lowest structures that a search on learned potentials and DFT's relaxations found. A mean or a change counts from the starting surface. RPBE, rev-vdW-DF2 and HSE06 are single points on the r²SCAN+rVV10 structures and lattice, and of those only rev-vdW-DF2 has dispersion. The cell keeps the untreated lattice, so a modified layer can be strained. Energies have no zero-point, thermal or spin–orbit terms, and none is a barrier. These values haven't been checked against measurements. A rebuilt layer's shift of levels depends on the structure that its search ended in, which all the methods share. In 76 such layers a second search moved it by a mean 22% (0.24 eV) in r²SCAN+rVV10, and by up to 2 eV, with a change of sign. It moved 78 plain overlayers' shifts by a mean 4%, and seven of those by 0.05 to 0.5 eV."}, {"for": ["bare rutile SnO₂(110), at 3.1 per nm²", "bare rutile TiO₂(110), at 3.5 per nm²"], "about": "r²SCAN+rVV10, on the lowest structures that a search on learned potentials and DFT's relaxations found. A mean or a change counts from the starting surface. RPBE, rev-vdW-DF2 and HSE06 are single points on the r²SCAN+rVV10 structures and lattice, and of those only rev-vdW-DF2 has dispersion. The cell keeps the untreated lattice, so a modified layer can be strained. Energies have no zero-point, thermal or spin–orbit terms, and none is a barrier. These values haven't been checked against measurements."}], "members": [{"member": "bare rutile GeO₂(110), at 3.7 per nm²", "note": "Its own record lists a doubt.", "r²SCAN+rVV10": 0.02, "RPBE": 0.08, "rev-vdW-DF2": -0.07, "HSE06": 0.0}, {"member": "bare rutile SnO₂(110), at 3.1 per nm²", "r²SCAN+rVV10": 0.04, "RPBE": 0.09, "rev-vdW-DF2": -0.03, "HSE06": 0.0}, {"member": "bare rutile TiO₂(110), at 3.5 per nm²", "r²SCAN+rVV10": 0.86, "RPBE": 0.84, "rev-vdW-DF2": 0.69, "HSE06": 0.9}], "agreement": {"margin": 0.03, "all methods": {"on_each_member's_sign": {"agree": 1, "disagree": 1, "too_close_to_tell": 1}, "on_each_pair's_order": {"agree": 2, "disagree": 0, "too_close_to_tell": 1}}, "RPBE against r²SCAN+rVV10": {"on_each_member's_sign": {"agree": 2, "disagree": 0, "too_close_to_tell": 1}, "on_each_pair's_order": {"agree": 2, "disagree": 0, "too_close_to_tell": 1}, "mean_difference": 0.03, "mean_absolute_difference_as_percent_of_the_mean_size": 14.1, "mean_absolute_difference_in_changes_between_members_as_percent_of_their_mean_size": 9.5}, "rev-vdW-DF2 against r²SCAN+rVV10": {"on_each_member's_sign": {"agree": 1, "disagree": 0, "too_close_to_tell": 2}, "on_each_pair's_order": {"agree": 2, "disagree": 0, "too_close_to_tell": 1}, "mean_difference": -0.11, "mean_absolute_difference_as_percent_of_the_mean_size": 35.9, "mean_absolute_difference_in_changes_between_members_as_percent_of_their_mean_size": 11.9}, "HSE06 against r²SCAN+rVV10": {"on_each_member's_sign": {"agree": 1, "disagree": 0, "too_close_to_tell": 2}, "on_each_pair's_order": {"agree": 2, "disagree": 0, "too_close_to_tell": 1}, "mean_difference": -0.00667, "mean_absolute_difference_as_percent_of_the_mean_size": 10.9, "mean_absolute_difference_in_changes_between_members_as_percent_of_their_mean_size": 9.5}}}]}